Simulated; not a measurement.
{"material": "P-3m1 GeSb₄Te₇(0001) on P3₂21 SiO₂(10-10)", "family": "junctions of semiconductors and insulators", "design": {"substrate": "SiO2", "film": "GeSb4Te7", "fit": 1}, "method": "Our DFT code. r²SCAN+rVV10 with PAW at 480 eV and a dipole correction, on two stoichiometric slabs that meet at one interface, in vacuum. A metal's slab is about 12 Å thick, and another's about 18 to 22 Å, or less in the densest crystals. The learned potential PET-MAD, with D3, thins the strained film, relaxes each slab's far face, and searches the placings of a few stored endings. It moves a magnetic metal, and some other magnets, only as a whole, and those thin as a usual metal does. For up to three pairs of endings, DFT then relaxes up to 6 Å on each side of the interface, with the rest of the film rigid, and the same atoms of each slab alone. The values are those of the pair with the highest work of separation less the cost of its two cuts, which is the potential's less what the bare slabs gain in DFT. Band edges are the unstrained bulk crystals' in HSE06, plus spin–orbit shifts from r²SCAN in VASP where an element is as heavy as Cu (in a magnet, only with Se, Br, Te or I). They are lined up by the atoms' potentials in each slab's middle, and followed to the interface along any field there. Where a metal's carriers enter r²SCAN's own bands, they are read just behind the relaxed atoms. The crystals were relaxed once beforehand in VASP's r²SCAN+rVV10, and PET-MAD ranked their faces.", "check_against_measurements": {"summary": "The valence offsets were compared with published measurements on 103 pairs, whatever face was measured, and the conduction offsets on 40, many of them derived from measured gaps. They were 0.91 and 0.93 eV off (root mean square). Half of the valence offsets were within 0.38 eV, but 19 missed by over 1 eV, and the worst by 3.9 eV. Sorted afterwards, those with a face that is said to be made neutral by a partly filled plane, or with a warning of a field, did no better than predicting no change, and those with a gap of over 6 eV were about 1.2 eV off. The work and the dipole are unchecked. About a fifth of the library was added after this comparison: most of its magnets, ordered alloys and semimetals, every crystal of over 24 atoms, and those with Pr, Nd or a noble gas.", "properties": {"valence offset": {"bar": "missed, with a mean error in a change of 0.92 eV, against a bar of 0.35 and 1.76 for predicting no change", "least_change_taken_as_resolved": "0.95 eV"}, "conduction offset": {"bar": "missed, with a mean error in a change of 0.70 eV, against a bar of 0.35 and 1.42 for predicting no change", "least_change_taken_as_resolved": "0.95 eV"}}}, "no_result": "The electrons did not reach self-consistency.", "run_times": ["r²SCAN+rVV10 potentials and edges of a bulk crystal in our DFT code, 2 runs (9 to 12 atoms): 8 to 17 s each on 16 vCPUs (AMD EPYC).", "HSE06 band edges of a bulk crystal in our DFT code, 2 runs (9 to 12 atoms): 16 to 36 s each on 16 vCPUs (AMD EPYC).", "a step, with no result: 393 s on 16 vCPUs (AMD EPYC).", "structure search with the learned potential PET-MAD and D3 (264 atoms): 1,459 s on 16 vCPUs (AMD EPYC)."]}